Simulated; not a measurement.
{"material": "PdIn", "structure_type": "space group Pm-3m", "space_group": "Pm-3m (221)", "method": "Plane-wave PAW DFT in our DFT code, on a perfect, fully ordered crystal. r²SCAN, PBEsol and RPBE each relaxed it at 0 K within its space group, and searched its primitive cell for a lower electronic or magnetic state. Each keeps its own lattice. The main method is r²SCAN, whose lattice and moments any further method takes, with no such search. Spin–orbit coupling is left out unless it's named. The values are thermal means at 295 K over the interpolated bands' Fermi surface, of both spins. ρλ is the resistivity times the mean free path if every state has the same path, and at equal specularity and reflection a lower one usually means that walls and grain boundaries cost less. Its mean is that of the mean conductivity. The ballistic conductance is per area of the named plane. Sheets are counted in the double-zone scheme where the space group sticks bands together. VASP's values are at 0 K, by linear tetrahedra on its own bands. These values have no lab check of their own.", "conventional_cell_by_method": {"r²SCAN": {"a_A": 3.2676}, "PBEsol": {"a_A": 3.2473}, "RPBE": {"a_A": 3.3396}}, "primitive_cell_in_r²SCAN": {"vectors_A": [[3.2676, 0.0, 0.0], [0.0, 3.2676, 0.0], [0.0, 0.0, 3.2676]], "fractional_sites": [["Pd", 0.0, 0.0, 0.0], ["In", 0.5, 0.5, 0.5]]}, "by_method": {"r²SCAN": {"rho_lambda_1e-16_ohm_m2": 9.05, "ballistic_conductance_1e15_S_m2": {"(001)": 0.833, "(110)": 0.817, "(111)": 0.847, "mean over all planes": 0.829}, "area_of_both_spins_per_A2": 33.8, "mean_speed_1e5_m_s": 11.9, "states_per_eV_and_atom": 0.307}, "PBEsol": {"rho_lambda_1e-16_ohm_m2": 8.85, "ballistic_conductance_1e15_S_m2": {"(001)": 0.854, "(110)": 0.837, "(111)": 0.864, "mean over all planes": 0.847}, "area_of_both_spins_per_A2": 34.5, "mean_speed_1e5_m_s": 11.0, "states_per_eV_and_atom": 0.341}, "RPBE": {"rho_lambda_1e-16_ohm_m2": 9.15, "ballistic_conductance_1e15_S_m2": {"(001)": 0.82, "(110)": 0.813, "(111)": 0.838, "mean over all planes": 0.82}, "area_of_both_spins_per_A2": 33.4, "mean_speed_1e5_m_s": 10.1, "states_per_eV_and_atom": 0.427}, "r²SCAN with spin–orbit coupling": {"rho_lambda_1e-16_ohm_m2": 9.06, "ballistic_conductance_1e15_S_m2": {"(001)": 0.832, "(110)": 0.817, "(111)": 0.846, "mean over all planes": 0.828}, "area_of_both_spins_per_A2": 33.8, "mean_speed_1e5_m_s": 11.8, "states_per_eV_and_atom": 0.308}, "LAK": {"rho_lambda_1e-16_ohm_m2": 9.12, "ballistic_conductance_1e15_S_m2": {"(001)": 0.823, "(110)": 0.81, "(111)": 0.843, "mean over all planes": 0.823}, "area_of_both_spins_per_A2": 33.5, "mean_speed_1e5_m_s": 12.2, "states_per_eV_and_atom": 0.295}, "TASK": {"rho_lambda_1e-16_ohm_m2": 9.02, "ballistic_conductance_1e15_S_m2": {"(001)": 0.836, "(110)": 0.82, "(111)": 0.852, "mean over all planes": 0.832}, "area_of_both_spins_per_A2": 33.9, "mean_speed_1e5_m_s": 12.8, "states_per_eV_and_atom": 0.285}, "HSE06": {"rho_lambda_1e-16_ohm_m2": 9.11, "ballistic_conductance_1e15_S_m2": {"(001)": 0.825, "(110)": 0.811, "(111)": 0.844, "mean over all planes": 0.824}, "area_of_both_spins_per_A2": 33.6, "mean_speed_1e5_m_s": 13.8, "states_per_eV_and_atom": 0.263}, "r²SCAN in VASP": {"rho_lambda_1e-16_ohm_m2": 9.06, "ballistic_conductance_1e15_S_m2": {"(001)": 0.833, "(110)": 0.812, "(111)": 0.845, "mean over all planes": 0.828}, "area_of_both_spins_per_A2": 33.8, "mean_speed_1e5_m_s": 11.9, "states_per_eV_and_atom": 0.307}}, "mean_rho_lambda": {"range_across_methods_as_percent_of_their_mean": 3.3, "over_copper's_in_the_same_functional": {"r²SCAN": 1.38, "PBEsol": 1.36, "RPBE": 1.32, "r²SCAN with spin–orbit coupling": 1.38, "LAK": 1.38, "TASK": 1.37, "HSE06": 1.38, "r²SCAN in VASP": 1.38}}, "sheets_in_r²SCAN_at_0_K_with_at_least_1_percent_of_the_area": [{"copies": 1, "form": "open", "percent_of_the_area": 86.0, "mean_speed_1e5_m_s": 11.9}, {"copies": 1, "form": "closed, around holes", "percent_of_the_area": 14.0, "mean_speed_1e5_m_s": 11.7}], "percent_of_the_projected_states_within_0.1_eV_of_the_Fermi_level_in_r²SCAN": {"Pd s": 5, "Pd p": 3, "Pd d": 37, "In s": 11, "In p": 43, "In d": 1}, "run_times": ["r²SCAN relaxation of the crystal, with a search for lower electronic states, in our DFT code (2 atoms): 20 s on 32 vCPUs (AMD EPYC 9755).", "PBEsol relaxation of the crystal, with a search for lower electronic states, in our DFT code (2 atoms): 20 s on 32 vCPUs (Intel Xeon).", "RPBE relaxation of the crystal, with a search for lower electronic states, in our DFT code (2 atoms): 20 s on 32 vCPUs (AMD EPYC 9755).", "r²SCAN Fermi surface, in our DFT code (2 atoms): 10 s on 16 vCPUs (AMD EPYC).", "PBEsol Fermi surface, in our DFT code (2 atoms): 5 s on 16 vCPUs (Intel Xeon 6975P-C).", "RPBE Fermi surface, in our DFT code (2 atoms): 11 s on 16 vCPUs (Intel Xeon).", "r²SCAN with spin–orbit coupling Fermi surface, in our DFT code (2 atoms): 10 s on 16 vCPUs (Intel Xeon 6975P-C).", "LAK Fermi surface, in our DFT code (2 atoms): 5 s on 16 vCPUs (Intel Xeon 6975P-C).", "TASK Fermi surface, in our DFT code (2 atoms): 8 s on 16 vCPUs (AMD EPYC 9755).", "HSE06 Fermi surface, in our DFT code (2 atoms): 17 s on 16 vCPUs (AMD EPYC 9755)."]}